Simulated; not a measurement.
{"reaction": "Ni(Me-amd)2 + OH → Ni(CH3NC(CH2)NCH3)(Me-amd) + H2O", "what": "Abstraction in the gas: OH takes H from C.", "abbreviations": {"Me-amd": "N,N'-dimethylacetamidinate, C4H9N2"}, "about": "One reaction of two uncharged molecules in the gas. The first is a precursor for atomic layer or chemical vapour deposition, a fragment of one or the product of its earlier exchanges, and the other a co-reactant, etchant, by-product or radical that it may meet. Such reactions run where doses overlap, and are only analogues of those on a surface. The reaction was listed by rule, so the same pair may react faster in another way, and its molecules may never have been made. Each is taken as a monomer, though some, such as BH3 and many of Al's, dimerise. Formulas show which atoms are joined, and no multiple bonds.", "method": {"program": "PySCF 2.15.1, in Gaussian basis sets with density fitting. Elements beyond Kr have scalar-relativistic core potentials, and lighter ones no relativity.", "search": "The learned potential OrbMol-v2 searched each molecule's shapes, conformers and spins. It sought the path from random guesses with the bonds half made, and by drawing the free molecules together, and followed each saddle down on both sides. Isomers of one complex are taken to interconvert freely.", "structures": "The lowest few forms of each molecule and the lowest path's saddles were relaxed in ωB97X-D3(BJ), in def2-TZVP with def2-SVP on C and H. So were that path's intermediates, and the reactants' complex and the deepest one where the potential binds them by over 34 kJ/mol, in one whole spin. That functional also gave the harmonic vibrations (by finite differences), the dipoles, the Mayer bond orders and the Hirshfeld charges, whose free atoms are spherical, spin-restricted Hartree–Fock ones.", "energies": "Single points on those structures in def2-TZVPD, with no counterpoise correction. ωB97M-V is the main method, and each molecule has the spin that is lowest in it. Open shells are unrestricted, and so is a singlet saddle, pair's complex or molecule with a partly filled d shell, where ωB97X-D3(BJ) finds that lower. Those states were tested for stability only in that functional, from which the others start. The d⁰ molecules of Cr, Ru and Os were tested too, unless a doubt says otherwise, but are taken as open shells only where all four functionals prefer that by 8 kJ/mol or more, since exact exchange favours it. Other singlet molecules are restricted and untested. r²SCAN has no exact exchange, and usually puts barriers too low. Spin–orbit coupling is left out, but for the levels of free O, OH and halogen atoms, which are from separate first-order PBE0 runs in our DFT code.", "thermal_terms": "Ideal gases at 1 bar, of rigid rotors with unscaled harmonic vibrations, each in one conformer. The entropy of modes under about 100 cm⁻¹ is damped by Grimme's formula. All the methods share these terms.", "rates": "Transition-state theory from the free reactants over each saddle, with Eckart's tunnelling. That is in series with their meeting, as hard spheres 5 Å across, and with the products' parting, by detailed balance with such a meeting (or for a single product, with its falling apart at kT/h). They're forward rates, in the limit of high pressure, with any complex in a steady state. An error of 10 kJ/mol changes one eightfold at 300 °C. The shared entropies' error can be tenfold too, and isn't in the spread."}, "known_errors": ["Against measurements on small molecules, ωB97M-V missed three of our five marks. Its reaction enthalpies are off by 7 kJ/mol on average (8%) in 27 cases with no transition metal, which passed, and by 20 (24%) in 14 with one, which missed. Its 16 rates of abstraction are off threefold on average, which passed. Its 12 other rates are off twentyfold, and their changes between like cases by 106%, which missed. The worst are its only two of transition metals: Ti(NMe2)4 with NH3 is ten million times too slow, for no known reason, and Fe(CO)4 with H2, which changes spin, 20,000 times too fast. Its 20 activation energies are off by 7 kJ/mol (42%), which missed. In that order CCSD(T), which lacks that Ti case, is off by 6%, 16%, elevenfold, eightfold and 21%. Four more cases have no calculated rate. Nearly all the rates are of silanes and germanes, and none is of Mo, W, Ru, Rh or Ir, nor of an exchange between centres, a silylation, an addition to an oxo or a transfer of O.", "In 47 random cases with a rate, most of them small, a separate search from other random starts gave one over ten times higher in 1 (2%), by 300,000 times, and over ten times lower in 2.", "DFT refines only the potential's lowest saddle for a stage, unless that fails. "], "molecules": {"Ni(Me-amd)2": {"spin": "singlet", "other_spins_over_it_kJ_mol": {"triplet": {"ωB97M-V": 24.0, "PW6B95-D3(BJ)": 24.0, "PBE0-D3(BJ)": 18.0, "r²SCAN-D4": 35.5}}, "reacting_bonds": ["C–H 1.10 Å, order 0.94"], "charges_e": ["Ni +0.18", "C -0.10"], "dipole_D": 0.03, "symmetry_number": 2}, "OH": {"spin": "doublet", "dipole_D": 1.75, "symmetry_number": 1}, "Ni(CH3NC(CH2)NCH3)(Me-amd)": {"spin": "doublet", "other_spins_over_it_kJ_mol": {"quartet": {"ωB97M-V": 16.7, "PW6B95-D3(BJ)": 17.4, "PBE0-D3(BJ)": 13.9, "r²SCAN-D4": 30.5}}, "charges_e": ["Ni +0.21"], "dipole_D": 2.37, "symmetry_number": 1}, "H2O": {"spin": "singlet", "reacting_bonds": ["O–H 0.96 Å, order 1.00"], "dipole_D": 2.05, "symmetry_number": 2}}, "reaction_enthalpy_at_298_K_kJ_mol": {"ωB97M-V": -82.0, "PW6B95-D3(BJ)": -88.8, "PBE0-D3(BJ)": -91.2, "r²SCAN-D4": -106.4, "range": "24.4 kJ/mol, 26% of their mean size", "signs": "agree"}, "of_which_zero_point_kJ_mol": -3.7, "reaction_entropy_at_298_K_J_mol_K": 17.9, "ωB97M-V_reaction_free_energy_at_1_bar_kJ_mol": {"100 °C": -88.8, "200 °C": -90.8, "300 °C": -93.0, "400 °C": -95.1}, "paths": [{"whole_spin": "doublet", "tries": 336, "path": "The lowest found. A lower one may exist.", "stages": [{"saddle_between": "the reactants' complex and the products' complex, by descents on the potential, whose saddle is like this one", "imaginary_mode_cm-1": "1303i", "enthalpy_over_the_free_reactants_at_298_K_kJ_mol": {"ωB97M-V": -65.3, "PW6B95-D3(BJ)": -68.0, "PBE0-D3(BJ)": -77.4, "r²SCAN-D4": -119.2, "range": "53.9 kJ/mol, 65% of their mean size", "signs": "agree"}, "of_which_zero_point_kJ_mol": 5.5, "entropy_at_298_K_J_mol_K": -185.0, "parting": ["C–H 1.46 Å, order 0.51"], "forming": ["O–H 1.24 Å, order 0.46"], "other_bonds_between_the_two": ["Ni–O 2.07 Å, order 0.47"], "charge_on_the_first_reactants_atoms_e": 0.16, "spin_on_them": 0.9, "structure_Å": "Ni 0.00 0.00 0.00; C -2.15 0.78 2.15; H -3.23 1.00 2.17; H -1.99 -0.12 2.75; H -1.63 1.62 2.64; N -1.69 0.53 0.80; C -1.87 1.38 -0.21; C -2.75 2.60 -0.16; H -3.19 2.80 -1.15; H -2.14 3.47 0.12; H -3.55 2.49 0.57; N -1.10 1.03 -1.23; C -0.75 1.93 -2.30; H -0.42 1.34 -3.18; H -1.60 2.55 -2.62; H 0.08 2.60 -2.01; C 2.26 0.07 -1.88; H 3.25 -0.38 -2.05; H 1.72 0.08 -2.84; H 2.42 1.11 -1.55; N 1.51 -0.72 -0.92; C 2.00 -0.82 0.35; C 3.12 -0.10 0.85; H 3.45 -0.34 1.87; H 2.17 1.02 0.86; H 3.93 0.10 0.15; N 0.94 -1.25 1.11; C 1.03 -1.11 2.54; H 1.84 -1.74 2.94; H 0.08 -1.45 3.00; H 1.22 -0.07 2.87; O 1.11 1.63 0.65; H 0.80 1.98 1.49"}], "lowest_complexes_found": [{"what": "the reactants' complex", "enthalpy_over_the_free_reactants_at_298_K_kJ_mol": {"ωB97M-V": -151.7, "PW6B95-D3(BJ)": -150.7, "PBE0-D3(BJ)": -156.1, "r²SCAN-D4": -198.1, "range": "47.4 kJ/mol, 29% of their mean size", "signs": "agree"}, "entropy_at_298_K_J_mol_K": -141.9, "parting": ["C–H 1.10 Å, order 0.94"], "forming": ["O–H 3.90 Å, order 0.00"], "other_bonds_between_the_two": ["Ni–O 1.81 Å, order 1.03"], "charge_on_the_first_reactants_atoms_e": 0.28, "spin_on_them": 0.97}]}], "rates": {"°C": [100, 200, 300, 400], "log10_rate_constant_cm3_per_molecule_and_s": {"ωB97M-V": [-9.3, -9.3, -9.6, -10.1], "PW6B95-D3(BJ)": [-9.3, -9.2, -9.4, -9.9], "PBE0-D3(BJ)": [-9.3, -9.2, -9.2, -9.4], "r²SCAN-D4": [-9.3, -9.2, -9.2, -9.1], "range": [0.0, 0.1, 0.4, 1.0]}, "ωB97M-V_log10_chance_per_collision": [0.0, -0.1, -0.4, -0.9], "ωB97M-V_limited_at_300_°C_by": "a saddle", "ωB97M-V_tunnelling_factor_at_the_highest_saddle": [1.0, 1.0, 1.0, 1.0]}, "doubts": ["Some of these results are doubtful; see the notes after them."], "notes_on_the_results": {"doubts": ["Its highest saddle lies below the free reactants in electronic energy, where transition-state theory overstates the rate. No barrier was sought on the way into the complex before it."]}, "run_times": ["search over shapes, conformers and spins, with the learned potential OrbMol-v2, 2 runs (30 to 31 atoms): 180 to 342 s each on 16 vCPUs (AMD EPYC).", "ωB97X-D3(BJ) relaxations and vibrations, and single points in four functionals, in PySCF, 2 runs (30 to 31 atoms): 16,177 to 19,598 s each on 16 vCPUs (AMD EPYC).", "search over shapes, conformers and spins, with the learned potential OrbMol-v2, 2 runs (2 to 3 atoms): 9 to 13 s each on 4 vCPUs (Intel Xeon).", "ωB97X-D3(BJ) relaxations and vibrations, and single points in four functionals, in PySCF, 2 runs (2 to 3 atoms): 7 to 18 s each on 4 vCPUs (AMD EPYC).", "search for a reaction's path, with the learned potential OrbMol-v2, 2 runs (33 atoms): 924 to 2,945 s each on 16 vCPUs (AMD EPYC, Intel Xeon).", "ωB97X-D3(BJ) saddle search and vibrations, and single points in four functionals, in PySCF (33 atoms): 15,254 s on 16 vCPUs (Intel Xeon).", "ωB97X-D3(BJ) relaxation of a complex, its vibrations, and single points in four functionals, in PySCF (33 atoms): 13,013 s on 16 vCPUs (AMD EPYC)."]}